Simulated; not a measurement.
{"series": "Reactions of ReF6 in the gas: abstraction at Re–F", "what_changes": "the other molecule", "about": "These values are gathered from the members' own records, and the series may have further members that aren't given here. A pair of members is compared in the methods that have both. The methods disagree on it if two put it in opposite orders, each by more than any stated margin, and it's otherwise too close to tell if one is within that margin. Signs are counted likewise. A percentage is null where the mean size is within the margin. Agreement between methods doesn't show that they're right.", "quantities": [{"quantity": "the reaction's enthalpy at 298 K, in kJ/mol", "methods_and_checks": ["Single points in def2-TZVPD in PySCF, on ωB97X-D3(BJ) structures (or in a few cases ωB97X-V's) that the learned potential OrbMol-v2 proposed, with harmonic thermal terms. Each is one reaction of free molecules in the gas, which was listed by rule, and the pair may react faster in another way. Against measurements on small molecules, ωB97M-V missed three of our five marks. Its reaction enthalpies are off by 7 kJ/mol on average (8%) in 27 cases with no transition metal, which passed, and by 20 (24%) in 14 with one, which missed. Its 16 rates of abstraction are off threefold on average, which passed. Its 12 other rates are off twentyfold, and their changes between like cases by 106%, which missed. The worst are its only two of transition metals: Ti(NMe2)4 with NH3 is ten million times too slow, for no known reason, and Fe(CO)4 with H2, which changes spin, 20,000 times too fast. Its 20 activation energies are off by 7 kJ/mol (42%), which missed. In that order CCSD(T), which lacks that Ti case, is off by 6%, 16%, elevenfold, eightfold and 21%. Four more cases have no calculated rate. Nearly all the rates are of silanes and germanes, and none is of Mo, W, Ru, Rh or Ir, nor of an exchange between centres, a silylation, an addition to an oxo or a transfer of O."], "members": [{"member": "ReF6 + CH3 → ReF5 + CH3F (ReF5 as a triplet)", "note": "Its own record has doubts.", "ωB97M-V": -102.4, "PW6B95-D3(BJ)": -94.5, "PBE0-D3(BJ)": -85.8, "r²SCAN-D4": -27.5}, {"member": "ReF6 + H → ReF5 + HF (ReF5 as a triplet)", "note": "Its own record has doubts.", "ωB97M-V": -199.5, "PW6B95-D3(BJ)": -187.7, "PBE0-D3(BJ)": -181.6, "r²SCAN-D4": -137.6}, {"member": "ReF6 + SiCl3 → ReF5 + SiCl3F (ReF5 as a triplet)", "note": "Its own record has doubts.", "ωB97M-V": -285.9, "PW6B95-D3(BJ)": -260.4, "PBE0-D3(BJ)": -250.4, "r²SCAN-D4": -210.9}, {"member": "ReF6 + SiH3 → ReF5 + SiH3F (ReF5 as a triplet)", "note": "Its own record has doubts.", "ωB97M-V": -268.1, "PW6B95-D3(BJ)": -250.5, "PBE0-D3(BJ)": -236.3, "r²SCAN-D4": -193.8}], "agreement": {"margin": 4.0, "all methods": {"on_each_member's_sign": {"agree": 4, "disagree": 0}, "on_each_pair's_order": {"agree": 6, "disagree": 0}}, "PW6B95-D3(BJ) against ωB97M-V": {"on_each_member's_sign": {"agree": 4, "disagree": 0}, "on_each_pair's_order": {"agree": 6, "disagree": 0}, "mean_difference": 15.7, "mean_absolute_difference_as_percent_of_the_mean_size": 7.3, "mean_absolute_difference_in_changes_between_members_as_percent_of_their_mean_size": 9.5}, "PBE0-D3(BJ) against ωB97M-V": {"on_each_member's_sign": {"agree": 4, "disagree": 0}, "on_each_pair's_order": {"agree": 6, "disagree": 0}, "mean_difference": 25.4, "mean_absolute_difference_as_percent_of_the_mean_size": 11.9, "mean_absolute_difference_in_changes_between_members_as_percent_of_their_mean_size": 11.4}, "r²SCAN-D4 against ωB97M-V": {"on_each_member's_sign": {"agree": 4, "disagree": 0}, "on_each_pair's_order": {"agree": 6, "disagree": 0}, "mean_difference": 71.5, "mean_absolute_difference_as_percent_of_the_mean_size": 33.4, "mean_absolute_difference_in_changes_between_members_as_percent_of_their_mean_size": 6.4}}}, {"quantity": "the enthalpy of the fastest path's highest saddle over the free reactants at 298 K, in kJ/mol", "methods_and_checks": ["Single points in def2-TZVPD in PySCF, on ωB97X-D3(BJ) structures (or in a few cases ωB97X-V's) that the learned potential OrbMol-v2 proposed, with harmonic thermal terms. Each is one reaction of free molecules in the gas, which was listed by rule, and the pair may react faster in another way. Against measurements on small molecules, ωB97M-V missed three of our five marks. Its reaction enthalpies are off by 7 kJ/mol on average (8%) in 27 cases with no transition metal, which passed, and by 20 (24%) in 14 with one, which missed. Its 16 rates of abstraction are off threefold on average, which passed. Its 12 other rates are off twentyfold, and their changes between like cases by 106%, which missed. The worst are its only two of transition metals: Ti(NMe2)4 with NH3 is ten million times too slow, for no known reason, and Fe(CO)4 with H2, which changes spin, 20,000 times too fast. Its 20 activation energies are off by 7 kJ/mol (42%), which missed. In that order CCSD(T), which lacks that Ti case, is off by 6%, 16%, elevenfold, eightfold and 21%. Four more cases have no calculated rate. Nearly all the rates are of silanes and germanes, and none is of Mo, W, Ru, Rh or Ir, nor of an exchange between centres, a silylation, an addition to an oxo or a transfer of O."], "members": [{"member": "ReF6 + CH3 → ReF5 + CH3F (ReF5 as a triplet)", "note": "Its own record has doubts.", "ωB97M-V": 6.2, "PW6B95-D3(BJ)": -16.0, "PBE0-D3(BJ)": -8.8, "r²SCAN-D4": -16.0}, {"member": "ReF6 + H → ReF5 + HF (ReF5 as a triplet)", "note": "Its own record has doubts.", "ωB97M-V": 25.9, "PW6B95-D3(BJ)": 11.9, "PBE0-D3(BJ)": 11.2, "r²SCAN-D4": -1.9}], "agreement": {"margin": 4.0, "all methods": {"on_each_member's_sign": {"agree": 0, "disagree": 1, "too_close_to_tell": 1}, "on_each_pair's_order": {"agree": 1, "disagree": 0}}, "PW6B95-D3(BJ) against ωB97M-V": {"on_each_member's_sign": {"agree": 1, "disagree": 1}, "on_each_pair's_order": {"agree": 1, "disagree": 0}, "mean_difference": -18.1, "mean_absolute_difference_as_percent_of_the_mean_size": 112.8, "mean_absolute_difference_in_changes_between_members_as_percent_of_their_mean_size": 41.6}, "PBE0-D3(BJ) against ωB97M-V": {"on_each_member's_sign": {"agree": 1, "disagree": 1}, "on_each_pair's_order": {"agree": 1, "disagree": 0}, "mean_difference": -14.8, "mean_absolute_difference_as_percent_of_the_mean_size": 92.5, "mean_absolute_difference_in_changes_between_members_as_percent_of_their_mean_size": 1.5}, "r²SCAN-D4 against ωB97M-V": {"on_each_member's_sign": {"agree": 0, "disagree": 1, "too_close_to_tell": 1}, "on_each_pair's_order": {"agree": 1, "disagree": 0}, "mean_difference": -25.0, "mean_absolute_difference_as_percent_of_the_mean_size": 155.8, "mean_absolute_difference_in_changes_between_members_as_percent_of_their_mean_size": 28.4}}}]}